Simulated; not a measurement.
{"material": "amorphous Sb₂₂Ge₁₉Se₅₉", "family": "chalcogenide glasses", "design": {"Ge": 19, "As": 0, "Sb": 22, "Si": 0, "Ga": 0, "chalcogens": {"Se": 100}}, "nominal_atomic_percent": {"Sb": 22, "Ge": 19, "Se": 59.0}, "method": "One small cell of this glass, which a learned potential quenched from the melt. r²SCAN-D3 in the DFT code relaxed the atoms without spin, in a cell whose volume the potential had set, and HSE06 was run on the result. A gap lies between a cell's highest filled and lowest empty levels at Γ. The gap without tail states leaves about four orbitals per hundred atoms out of each band. The formation energy is from the elements' crystals, with no correction. The quench is many orders of magnitude faster than any real melt's, and the glass has no hydrogen or pores, so a deposited film may be denser or lighter. This composition may crystallise or unmix when it is really melted. In tests r²SCAN-D3 lowered the potential's resting cells by 20 to 75 meV/atom, so the potential's structures are approximate.", "check_against_measurements": "None of these values has been checked against measurements.", "atoms_in_the_cell": {"Ge": 16, "Sb": 18, "Se": 49}, "shows_crystalline_order": false, "formation_energy_ev_per_atom": -0.183, "r2scan_gap_ev": 1.257, "r2scan_gap_without_tail_states_ev": 1.648, "hse06_gap_ev": 1.668, "hse06_gap_without_tail_states_ev": 2.077, "relaxation": {"converged": true, "steps": 23, "energy_change_ev": -3.06, "largest_force_left_ev_per_angstrom": 0.058}, "structure_from_the_learned_potential": {"cubic_cell_side_angstrom": 13.634, "positions_angstrom": {"Ge": [[11.519, 7.317, 7.882], [9.737, 9.172, 1.466], [8.604, 13.484, 8.078], [3.152, 11.088, 11.678], [5.8, 4.779, 5.259], [10.443, 2.173, 13.624], [7.871, 7.904, 8.646], [12.066, 2.406, 2.061], [6.871, 3.555, 12.418], [8.821, 3.191, 9.74], [6.543, 11.63, 6.6], [5.005, 5.06, 8.934], [0.617, 4.568, 0.271], [3.52, 2.509, 6.752], [8.842, 12.966, 1.643], [7.485, 5.404, 9.352]], "Sb": [[11.672, 0.832, 9.516], [11.441, 10.701, 8.663], [1.791, 13.579, 9.839], [0.881, 5.198, 7.825], [6.229, 10.195, 2.856], [6.481, 1.584, 2.173], [1.021, 10.985, 4.849], [4.497, 6.174, 12.744], [6.607, 10.83, 10.233], [0.179, 12.884, 1.459], [2.794, 7.956, 3.862], [0.12, 7.444, 10.84], [13.289, 7.987, 0.055], [7.678, 6.613, 3.136], [0.259, 1.788, 6.313], [13.368, 10.376, 10.947], [12.361, 5.877, 3.04], [1.939, 1.437, 0.495]], "Se": [[10.913, 3.826, 3.608], [1.876, 3.968, 5.648], [12.179, 5.384, 6.692], [13.302, 13.371, 11.415], [5.231, 5.426, 3.049], [12.64, 12.775, 7.638], [11.999, 5.523, 0.36], [6.21, 13.462, 8.139], [13.12, 9.023, 7.462], [5.521, 2.434, 5.503], [0.276, 2.777, 8.738], [9.55, 11.071, 2.912], [3.514, 6.319, 10.35], [0.9, 2.942, 12.241], [2.453, 0.396, 6.538], [12.321, 0.371, 3.294], [3.05, 9.66, 5.795], [5.945, 9.581, 7.953], [9.503, 8.133, 6.904], [2.2, 12.435, 3.005], [8.585, 9.179, 10.537], [4.01, 9.139, 1.897], [8.918, 11.863, 6.362], [6.76, 8.485, 4.714], [9.622, 12.805, 10.127], [6.646, 13.052, 0.711], [11.294, 6.932, 10.224], [8.187, 3.184, 0.769], [9.475, 2.047, 7.647], [7.62, 8.427, 0.755], [10.782, 3.103, 11.306], [1.458, 10.439, 13.229], [10.339, 13.41, 13.478], [4.611, 6.156, 6.828], [7.552, 5.759, 11.748], [8.638, 0.937, 3.394], [7.219, 1.808, 10.881], [11.164, 9.582, 13.235], [0.879, 3.207, 2.27], [10.456, 7.724, 3.29], [4.043, 2.862, 9.031], [8.115, 5.088, 5.312], [5.355, 12.122, 4.614], [0.447, 8.953, 3.305], [4.59, 3.58, 13.034], [2.148, 6.379, 0.557], [2.007, 10.858, 9.515], [3.633, 13.42, 11.724], [5.016, 9.674, 11.981]]}}, "structure_relaxed_by_dft": {"cubic_cell_side_angstrom": 13.634, "positions_angstrom": {"Ge": [[12.046, 7.058, 7.937], [9.887, 9.015, 1.428], [8.403, 13.509, 7.951], [2.651, 11.206, 11.942], [6.095, 5.134, 5.608], [10.196, 2.5, 13.554], [7.601, 7.923, 8.495], [11.525, 2.431, 2.181], [6.874, 3.33, 12.532], [8.673, 3.15, 9.481], [6.217, 11.843, 6.588], [5.175, 5.092, 9.087], [0.626, 4.377, 0.377], [3.769, 2.719, 6.617], [9.047, 12.944, 1.527], [7.638, 5.446, 9.519]], "Sb": [[11.461, 0.99, 9.033], [11.64, 10.431, 8.073], [1.488, 13.506, 9.264], [1.105, 4.934, 7.561], [6.601, 10.308, 2.897], [6.264, 0.84, 2.644], [0.485, 10.568, 4.545], [4.612, 6.0, 12.924], [6.262, 10.947, 10.25], [13.265, 12.729, 1.443], [3.488, 8.435, 4.365], [0.433, 7.893, 10.921], [13.335, 8.061, 0.068], [8.025, 6.856, 3.644], [0.593, 1.344, 5.806], [12.723, 10.486, 10.851], [12.332, 5.753, 3.069], [1.696, 1.048, 0.508]], "Se": [[10.518, 4.046, 3.677], [2.223, 4.086, 5.365], [12.37, 5.288, 6.396], [13.106, 0.075, 10.878], [5.656, 5.681, 3.358], [13.579, 12.772, 7.173], [12.107, 5.48, 0.311], [6.035, 0.044, 8.098], [13.616, 8.732, 7.397], [5.951, 2.783, 5.794], [0.323, 2.54, 8.193], [9.993, 11.06, 2.65], [3.918, 6.559, 10.482], [0.691, 2.726, 12.351], [3.036, 0.538, 6.174], [11.928, 0.426, 3.397], [2.624, 10.391, 5.94], [5.26, 10.098, 7.928], [10.04, 8.282, 7.534], [1.624, 12.456, 3.111], [7.941, 9.058, 10.668], [4.25, 9.518, 2.15], [8.594, 11.722, 6.405], [7.034, 8.842, 5.025], [9.642, 12.83, 9.836], [6.766, 12.768, 0.756], [12.27, 6.176, 10.141], [7.864, 2.871, 0.989], [9.077, 2.096, 7.326], [7.69, 8.239, 1.13], [10.845, 3.094, 10.452], [1.24, 10.482, 0.001], [10.399, 13.63, 13.39], [4.644, 6.319, 7.087], [7.613, 5.525, 11.964], [8.718, 0.679, 3.458], [7.268, 1.733, 10.837], [10.912, 8.841, 12.958], [0.343, 3.052, 2.369], [11.061, 8.061, 3.321], [3.731, 3.151, 8.953], [8.327, 5.556, 6.149], [5.263, 12.261, 4.448], [1.09, 8.313, 3.354], [4.516, 3.419, 12.827], [2.236, 6.09, 0.671], [1.566, 10.845, 9.757], [3.091, 13.524, 12.06], [4.581, 9.865, 11.953]]}}, "run_times": ["a learned potential's quench at 0.5 K/ps in LAMMPS, 4 melts to a run, 4 runs (400 atoms): 4,981 to 7,204 s each on 4 vCPUs (AMD EPYC).", "a learned potential's quench of 6 small cells in LAMMPS (80 atoms): 250 s on 4 vCPUs (AMD EPYC).", "r²SCAN-D3 relaxation, 6 runs (80 to 83 atoms): 109 to 357 s each on 16 vCPUs (AMD EPYC).", "r²SCAN-D3 single point, 6 runs (80 to 83 atoms): 10 to 28 s each on 16 vCPUs (AMD EPYC, Intel Xeon).", "HSE06 single point, 6 runs (80 to 83 atoms): 29 to 88 s each on 16 vCPUs (AMD EPYC, Intel Xeon)."]}